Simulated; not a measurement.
{"formula": "TlGdSiSe4", "space_group": "P2_1", "property": "magnetic ground state among collinear orders", "method": {"name": "r²SCAN+rVV10", "program": "dft", "known_error": "On compounds whose moments are Gd's in our tests, it told rightly whether a magnet has a net moment or is an antiferromagnet in 74 of 88, and gave a net moment to 14 of the 68 antiferromagnets. Its competing phases and elements may have used any of our builds. Put on one zero, their energies agreed within 0.13 meV per atom in nine of ten, but about one magnetic run in fifty ended in another state."}, "notes": ["The moments are spins alone, and a site's is that within a sphere whose radius is about 0.4 of its atom's shortest bond.", "The values with spin–orbit coupling rest on a further run, with no atom moved and the spins started along c. All the others leave it out.", "The gap in r²SCAN+rVV10 is typically 20 to 30% too narrow, by our tests.", "With spin–orbit coupling a gap in r²SCAN+rVV10 is usually too narrow, so it needn't be nearer the real one than the gap without."], "caution": "Some of these results are doubtful; see the notes after them.", "values": {"magnetic_order": "antiferromagnetic", "kind_of_order_is_decided_in_this_method": false, "net_moment_μB_per_formula_unit": 0.0, "site_moments_μB": {"Gd": [7.0, -7.0]}, "with_spin_orbit": {"sizes_of_spin_moments_μB": {"Gd": 6.98}}, "without_it_on_the_same_k_points": {"sizes_of_spin_moments_μB": {"Gd": 7.0}}, "list_of_orders": [{"order": "spins opposed in all of the Gd–Gd pairs at 4.54 Å, all at 5.24 Å and none at 8.27 Å", "energy_meV_per_magnetic_atom": -0.2}, {"order": "the ground state's order (spins opposed in all of the Gd–Gd pairs at 4.54 Å, all at 5.24 Å and all at 8.27 Å)", "energy_meV_per_magnetic_atom": -0.2}, {"order": "spins opposed in half of the Gd–Gd pairs at 4.54 Å, half at 5.24 Å and half at 8.27 Å", "energy_meV_per_magnetic_atom": -0.1}, {"order": "spins opposed in all of the Gd–Gd pairs at 4.54 Å, none at 5.24 Å and all at 8.27 Å", "energy_meV_per_magnetic_atom": -0.1}, {"order": "parallel spins", "energy_meV_per_magnetic_atom": 0}]}, "structure": {"cell": {"a": 6.65, "b": 6.907, "c": 8.778, "beta": 108.32}, "sites": [["Tl", "2a", 0.2524, 0, 0.065], ["Gd", "2a", 0.2334, 0.9959, 0.5537], ["Si", "2a", 0.2153, 0.4606, 0.3182], ["Se", "2a", 0.0125, 0.732, 0.2863], ["Se", "2a", 0.0325, 0.7215, 0.7305], ["Se", "2a", 0.4107, 0.4581, 0.1509], ["Se", "2a", 0.4215, 0.4078, 0.5758]], "relaxed_in": "r²SCAN+rVV10", "starting_structure": "a guess, made by putting other elements into another crystal's structure, and relaxing or resizing it with learned potentials"}, "ground_state": {"method": "r²SCAN+rVV10", "program": "dft", "energy_above_hull_meV_per_atom": 0}, "notes_on_the_results": {"notes": ["By their coarse meshes of k-points, the list's energies can be several meV off.", "The lowest orders that were compared lie within 1 meV per magnetic atom of each other, so in this method the crystal would order only below about 10 K, if at all, unless other pairs of spins couple more strongly.", "The magnetic order is undecided, since the lowest states are too close to rank with confidence. One of them has a net moment of 7.0 μB per formula unit, and the values are for another. Spins are opposed in all of the Gd–Gd pairs at 4.54 Å and in all at 5.24 Å. The spins form alternating (010) layers, 3.5 Å apart.", "This is the lowest state found from ten collinear starts. The list's distances and energies, per Gd, are from rougher runs with fewer k-points, on the structure relaxed from parallel spins. With the full k-points, and relaxed only where that promised a gain, this state lies 0.2 meV per Gd below parallel spins. Relaxing this order promised next to no gain, so its structure is the one to which the parallel start relaxed. The gap depends on the order: in r²SCAN+rVV10 and on the same k-points, another state, with a net moment of 7.0 μB per formula unit, has a gap that is 0.06 eV narrower. The list leaves out further states, from −0.1 up."]}}